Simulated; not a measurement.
{"formula": "CuGa5Te8", "space_group": "C2", "property": "infrared spectrum", "method": {"name": "r²SCAN+rVV10, from the harmonic vibrations at Γ and the Born charges, with the response to a field in r²SCAN", "program": "dft", "known_error": "In our tests of r²SCAN on 200 measured infrared and Raman lines of 41 crystals, half of the frequencies were within 1.6% and nine in ten within 7%, soft ones worst, but no intensity was compared with a measurement."}, "notes": ["By symmetry, the optical modes are 18A + 21B, seen in both Raman and infrared spectra.", "Only a few kinds of bond are examined in naming a mode's motion, so it may also stretch others.", "The lines are at their harmonic, transverse frequencies. Stability away from Γ wasn't calculated. Intensities are areas, averaged over directions and for a mole of the formula as it's written. A relative one has the largest as 100. Brackets give the direction of the field that is absorbed. Only the main shares of the kinetic energy are given.", "The remaining notes are on the crystal's structure and ground state.", "The ground state's two gaps alone don't show whether spin–orbit coupling has inverted the bands.", "r²SCAN+rVV10 puts Cu's and Ag's filled d levels too high, so such a compound's gap is typically 0.6 to 1.1 eV too narrow, and can close.", "With spin–orbit coupling a gap in r²SCAN+rVV10 is usually too narrow, unless the bands are inverted, so it needn't be nearer the real one than the gap without."], "caution": "Some of these results are doubtful; see the notes after them.", "values": {"infrared_active_lines": 39, "strongest_line_cm-1": 172, "its_intensity_km_per_mol": 284, "total_intensity_km_per_mol": 2004, "highest_polar_longitudinal_frequency_cm-1": 234, "lines": [{"frequency_cm-1": 33, "symmetry": "A (∥ b)", "relative_intensity": 0, "raman_active": true, "kinetic_energy": "Te 68%, Ga 27%"}, {"frequency_cm-1": 42, "symmetry": "B (⊥ b)", "relative_intensity": 0, "raman_active": true, "kinetic_energy": "Te 64%, Ga 25%"}, {"frequency_cm-1": 44, "symmetry": "A (∥ b)", "relative_intensity": 0, "raman_active": true, "kinetic_energy": "Te 77%, Ga 23%"}, {"frequency_cm-1": 51, "symmetry": "B (⊥ b)", "relative_intensity": 0, "raman_active": true, "kinetic_energy": "Te 71%, Ga 28%"}, {"frequency_cm-1": 51, "symmetry": "B (⊥ b)", "relative_intensity": 1, "raman_active": true, "kinetic_energy": "Te 63%, Ga 19%, Cu 18%"}, {"frequency_cm-1": 57, "symmetry": "A (∥ b)", "relative_intensity": 0, "raman_active": true, "kinetic_energy": "Te 83%"}, {"frequency_cm-1": 61, "symmetry": "B (⊥ b)", "relative_intensity": 0, "raman_active": true, "kinetic_energy": "Te 70%, Ga 25%"}, {"frequency_cm-1": 62, "symmetry": "B (⊥ b)", "relative_intensity": 0, "raman_active": true, "kinetic_energy": "Te 71%, Ga 27%"}, {"frequency_cm-1": 72, "symmetry": "A (∥ b)", "relative_intensity": 1, "raman_active": true, "kinetic_energy": "Te 66%, Ga 25%"}, {"frequency_cm-1": 75, "symmetry": "B (⊥ b)", "relative_intensity": 0, "raman_active": true, "kinetic_energy": "Te 69%, Ga 20%"}, {"frequency_cm-1": 78, "symmetry": "B (⊥ b)", "relative_intensity": 0, "raman_active": true, "kinetic_energy": "Te 68%, Ga 26%"}, {"frequency_cm-1": 78, "symmetry": "A (∥ b)", "relative_intensity": 2, "raman_active": true, "kinetic_energy": "Te 55%, Ga 38%"}, {"frequency_cm-1": 84, "symmetry": "B (⊥ b)", "relative_intensity": 0, "raman_active": true, "kinetic_energy": "Te 73%, Ga 27%"}, {"frequency_cm-1": 97, "symmetry": "A (∥ b)", "relative_intensity": 13, "raman_active": true, "kinetic_energy": "Te 74%, Ga 26%"}, {"frequency_cm-1": 100, "symmetry": "B (⊥ b)", "relative_intensity": 1, "raman_active": true, "kinetic_energy": "Te 79%, Ga 21%"}, {"frequency_cm-1": 107, "symmetry": "A (∥ b)", "relative_intensity": 0, "raman_active": true, "kinetic_energy": "Te 100%"}, {"frequency_cm-1": 124, "symmetry": "A (∥ b)", "relative_intensity": 0, "raman_active": true, "kinetic_energy": "Te 93%"}, {"frequency_cm-1": 133, "symmetry": "A (∥ b)", "relative_intensity": 0, "raman_active": true, "kinetic_energy": "Te 99%"}, {"frequency_cm-1": 135, "symmetry": "B (⊥ b)", "relative_intensity": 1, "raman_active": true, "kinetic_energy": "Te 95%"}, {"frequency_cm-1": 141, "symmetry": "A (∥ b)", "relative_intensity": 0, "raman_active": true, "kinetic_energy": "Te 94%"}, {"frequency_cm-1": 143, "symmetry": "A (∥ b)", "relative_intensity": 0, "raman_active": true, "kinetic_energy": "Te 99%"}, {"frequency_cm-1": 157, "symmetry": "B (⊥ b)", "relative_intensity": 8, "raman_active": true, "kinetic_energy": "Cu 66%, Te 31%", "motion": "stretches Cu–Te"}, {"frequency_cm-1": 162, "symmetry": "B (⊥ b)", "relative_intensity": 6, "raman_active": true, "kinetic_energy": "Cu 66%, Te 32%", "motion": "stretches Cu–Te"}, {"frequency_cm-1": 167, "symmetry": "B (⊥ b)", "relative_intensity": 54, "raman_active": true, "kinetic_energy": "Ga 64%, Te 35%", "motion": "stretches Ga–Te"}, {"frequency_cm-1": 172, "symmetry": "A (∥ b)", "relative_intensity": 100, "raman_active": true, "kinetic_energy": "Te 37%, Ga 34%, Cu 29%", "motion": "stretches Ga–Te and Cu–Te"}, {"frequency_cm-1": 172, "symmetry": "A (∥ b)", "relative_intensity": 23, "raman_active": true, "kinetic_energy": "Cu 36%, Te 33%, Ga 31%", "motion": "stretches Cu–Te and Ga–Te"}, {"frequency_cm-1": 173, "symmetry": "B (⊥ b)", "relative_intensity": 4, "raman_active": true, "kinetic_energy": "Ga 59%, Te 41%", "motion": "stretches Ga–Te"}, {"frequency_cm-1": 176, "symmetry": "B (⊥ b)", "relative_intensity": 93, "raman_active": true, "kinetic_energy": "Ga 69%, Te 31%", "motion": "stretches Ga–Te"}, {"frequency_cm-1": 191, "symmetry": "B (⊥ b)", "relative_intensity": 56, "raman_active": true, "kinetic_energy": "Ga 72%, Te 28%", "motion": "stretches Ga–Te"}, {"frequency_cm-1": 193, "symmetry": "B (⊥ b)", "relative_intensity": 2, "raman_active": true, "kinetic_energy": "Ga 74%, Te 26%", "motion": "stretches Ga–Te"}, {"frequency_cm-1": 198, "symmetry": "A (∥ b)", "relative_intensity": 8, "raman_active": true, "kinetic_energy": "Ga 60%, Te 40%", "motion": "stretches Ga–Te"}, {"frequency_cm-1": 202, "symmetry": "A (∥ b)", "relative_intensity": 3, "raman_active": true, "kinetic_energy": "Ga 62%, Te 38%", "motion": "stretches Ga–Te"}, {"frequency_cm-1": 206, "symmetry": "B (⊥ b)", "relative_intensity": 79, "raman_active": true, "kinetic_energy": "Ga 73%, Te 27%", "motion": "stretches Ga–Te"}, {"frequency_cm-1": 213, "symmetry": "B (⊥ b)", "relative_intensity": 28, "raman_active": true, "kinetic_energy": "Ga 67%, Te 33%", "motion": "stretches Ga–Te"}, {"frequency_cm-1": 214, "symmetry": "A (∥ b)", "relative_intensity": 8, "raman_active": true, "kinetic_energy": "Ga 76%, Te 24%", "motion": "stretches Ga–Te"}, {"frequency_cm-1": 221, "symmetry": "A (∥ b)", "relative_intensity": 76, "raman_active": true, "kinetic_energy": "Ga 77%, Te 23%", "motion": "stretches Ga–Te"}, {"frequency_cm-1": 224, "symmetry": "A (∥ b)", "relative_intensity": 10, "raman_active": true, "kinetic_energy": "Ga 75%, Te 25%", "motion": "stretches Ga–Te"}, {"frequency_cm-1": 225, "symmetry": "B (⊥ b)", "relative_intensity": 59, "raman_active": true, "kinetic_energy": "Ga 72%, Te 28%", "motion": "stretches Ga–Te"}, {"frequency_cm-1": 227, "symmetry": "B (⊥ b)", "relative_intensity": 63, "raman_active": true, "kinetic_energy": "Ga 76%, Te 24%", "motion": "stretches Ga–Te"}]}, "structure": {"cell": {"a": 8.399, "b": 11.806, "c": 8.395, "beta": 89.92}, "sites": [["Cu", "2a", 0, 0, 0], ["Ga", "2a", 0, 0.4889, 0], ["Ga", "2b", 0, 0.0103, 0.5], ["Ga", "2b", 0, 0.4992, 0.5], ["Ga", "4c", 0.2368, 0.2496, 0.7531], ["Te", "4c", 0.0123, 0.6337, 0.7523], ["Te", "4c", 0.0224, 0.1303, 0.2427], ["Te", "4c", 0.2417, 0.8684, 0.9858], ["Te", "4c", 0.2468, 0.8667, 0.5192]], "relaxed_in": "r²SCAN+rVV10", "starting_structure": "a guess, made by putting other elements into another crystal's structure, and relaxing or resizing it with learned potentials"}, "ground_state": {"method": "r²SCAN+rVV10", "program": "dft", "energy_above_hull_meV_per_atom": 0, "magnetic_order": "none"}, "notes_on_the_results": {"notes": ["The second strongest line, at 176 cm⁻¹, is 93% as strong as the strongest, so a small error could make them change places.", "The Born charges, as means over directions and each element's atoms, are 0.63 for Cu, 2.54 for Ga and −1.67 for Te. A line's dipole needn't follow from the mean Born charges, since their principal values run from −2.44 to −0.70 for Te.", "Spin–orbit coupling may invert the bands, and these values, which leave it out, could then be far off.", "The remaining notes are on the crystal's structure and ground state.", "An estimate puts this formula's other structure higher. It rests on a stored DFT result in the DFT code's r²SCAN, shifted by a fit to the scale of the DFT code's r²SCAN+rVV10. Only the shift depends on a structure that a learned potential relaxed."]}, "run_times": {"this_property": ["r²SCAN+rVV10 finite-difference Γ-point phonons with their ground state (14 atoms, 5×5×5 k-mesh): 17 min on 16 vCPUs (Intel Xeon).", "r²SCAN DFPT permittivity and Born charges with their ground state (14 atoms, 5×5×5 k-mesh, further k-points of its own for the field's response): 10 min on 16 vCPUs (Intel Xeon).", "Together these used 7.3 vCPU-hours."]}}